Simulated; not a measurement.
{"material": "P6₃/mmc RhTe(10-10) on Ibam Ba₂ZnAs₂(010)", "family": "metals on semiconductors and insulators", "design": {"substrate": "Ba2ZnAs2", "film": "RhTe", "fit": 1}, "method": "One abrupt interface between two stoichiometric slabs in vacuum, at 0 K, with the film strained to the substrate. Indices are on the axes of each space group's standard setting. Each crystal was relaxed beforehand in r²SCAN+rVV10 in VASP. The learned potential PET-MAD ranked its faces and endings, and with D3 chose the arrangement, and but for magnetic metals and some other magnets set the film's thinning and inner displacements and each slab's far face, which DFT holds as they are. r²SCAN+rVV10 in our DFT code (PAW, 480 eV, dipole correction) relaxed up to 6 Å on each side of the interface, and the same atoms of each slab alone, for up to three pairs of endings. The values are those of the pair with the highest work of separation less the cost of its two cuts, which is the potential's less what the bare slabs gain in DFT. Band edges are those of the unstrained bulk crystals in HSE06, plus any spin–orbit shift from r²SCAN in VASP, lined up by the atoms' potentials in each slab's middle, and followed to the interface along any field there.", "check_against_measurements": {"summary": "The barriers were compared with published measurements on 249 pairs, whatever face was measured and with a pair's two barriers related by its measured gap, and were 0.45 eV off for electrons and 0.53 for holes (root mean square), with the largest misses on wide gaps. Their differences between two substrates under one metal beat predicting none, though for electrons only narrowly without the gaps of over 5 eV, but those between two metals on one substrate didn't: they were 0.44 eV off against 0.38, though 70% of those measured at 0.2 eV or more had the right sign. The works were compared with those of 62 pairs, mostly from liquid drops on ceramics or glass and then raised by 28% (the median by which the solid metals' calculated surface energies exceed their liquids' measured surface tensions), and were 0.76 J/m² too high on average, most of all on nitrides, SiC and diamond, and their differences were worse than predicting none (1.04 against 0.54 J/m²). The dipole is unchecked. Where two metals' barriers were calculated to differ by 0.65 eV or more, the measured difference was typically a third of that, so a ranking of metals is the calculation's, and may not hold in real contacts. The 25 electron barriers that were calculated at 0.6 eV or less, with 1.5 eV or more for holes, were 0.5 eV too low on average. About a fifth of the library was added after this comparison: most of its magnets, ordered alloys and semimetals, every crystal of over 24 atoms, and those with Pr, Nd or a noble gas. Eleven electron barriers with those metals, seven of them Cr's, were then 0.77 eV off, or 0.43 without Cr on BN, which was 2.2 eV too low. Three more were stopped unfinished.", "properties": {"electron barrier": {"bar": "missed, with an error in a change of substrate of 0.63 eV, against a bar of 0.40 and 1.31 for predicting no change", "least_change_taken_as_resolved": "0.65 eV"}, "hole barrier": {"bar": "missed, with an error in a change of substrate of 0.80 eV, against a bar of 0.40 and 1.71 for predicting no change", "least_change_taken_as_resolved": "0.8 eV"}}, "failed": {"a barrier's change between two metals on one substrate": "an error of 0.44 eV, against a bar of 0.40 and 0.38 for predicting no change", "work of separation": "an error in a change of 1.04 J/m², against a bar of 0.45 and 0.54 for predicting no change"}}, "known_limit": "Against measurements of liquid metals on crystals with a gap, this method's works of separation did worse than predicting no change. They are those of ideal, clean faces, and can be many times the measured ones, above all on diamond, SiC and nitrides. Our DFT code often warns that a k-mesh, which is shifted off Γ, lacks the crystal's symmetry. For 107 bulk crystals with that warning, the HSE06 gaps were within 0.1 eV of VASP's. Its effect on the slabs is untested.", "warnings": ["Nothing tests how far the two crystals would react in time, or whether this interface could be grown. Other faces, endings or oxygen contents can give very different values."], "substrate": {"formula": "Ba2ZnAs2", "space_group": "Ibam", "lattice_lengths_A": [6.881, 13.437, 6.543], "face": "(010)", "cells_in_the_ending": 1, "outer_planes_before_relaxing": "Ba₂, As₂ at 0.4 Å, Zn₂ at 1.9 Å", "on_the_relaxed_bare_face": "each element's outermost atom lies at a depth of 0.0 Å for Ba, 0.4 Å for As and 1.9 Å for Zn", "hse06_gap_eV": 1.12, "r2scan_rvv10_gap_without_spin_orbit_coupling_eV": 0.87, "spin_orbit_coupling_included": true, "bare_ionisation_energy_eV": 2.95, "bare_electron_affinity_eV": 1.83}, "film": {"formula": "RhTe", "space_group": "P6_3/mmc", "lattice_lengths_A": [4.006, 4.006, 5.693], "face": "(10-10)", "cells_in_the_ending": 1, "outer_planes_before_relaxing": "Te, Rh₂ at 1.2 Å, Te at 2.3 Å", "on_the_relaxed_bare_face": "each element's outermost atom lies at a depth of 0.0 Å for Te and 1.2 Å for Rh", "note": "The lattice lengths are the unstrained crystal's, and the bare levels the strained film's.", "bare_work_function_eV": 4.79}, "fit": "6 cells of RhTe(10-10) on 3 of Ba₂ZnAs₂(010), with [1-21-3] along [100], in 135.1 Å² and 216 atoms; the film is strained by −0.1% and −1.2% in the plane and +0.9% along its normal", "values": {"electron_barrier_eV": 0.9, "hole_barrier_eV": 0.22, "work_of_separation_J_per_m2": 0.66, "shortest_distance_across_A": 3.31, "interface_dipole_eV": 2.06}, "standard_errors": {}, "definitions": {"electron_barrier_eV": "The substrate's conduction edge less the Fermi level.", "hole_barrier_eV": "The Fermi level less the substrate's valence edge.", "work_of_separation_J_per_m2": "The energy to part the interface into two relaxed slabs, with the film still strained.", "shortest_distance_across_A": "The shortest distance between an atom of the substrate and one of the film.", "interface_dipole_eV": "How far joining raises the film's levels against the substrate's, from where a common vacuum level puts them."}, "search": ["the learned potential PET-MAD, with D3's dispersion, relaxed 32 placings, and has a work of separation of 0.66 J/m² for this one", "Ba₂ZnAs₂ ends, before relaxing and in one cell of its face, in Ba₂, As₂ at 0.4 Å, Zn₂ at 1.9 Å", "RhTe ends, before relaxing and in one cell of its face, in Te, Rh₂ at 1.2 Å, Te at 2.3 Å"], "other_endings": [], "bonding": "shortest distance across 3.31 Å (Te–As, the film's atom first); contacts within 1.17 times their covalent radii and 0.7 Å of both atoms' shortest: Te–Ba 7.4 per nm² at 3.36–3.93 Å, Rh–Ba 3.7 per nm² at 3.86–4.09 Å", "structure": {"cell_A": [[0.0, 6.881, 0.0], [-19.629, 0.0, 0.0], [0.0, 0.0, 53.76]], "symbols": "Ba Ba As As Zn Zn As As Ba Ba Ba Ba As As Zn Zn As As Ba Ba Ba Ba As As Zn Zn As As Ba Ba Ba Ba As As Zn Zn As As Ba Ba Ba Ba As As Zn Zn As As Ba Ba Ba Ba As As Zn Zn As As Ba Ba Ba Ba As As Zn Zn As As Ba Ba Ba Ba As As Zn Zn As As Ba Ba Ba Ba As As Zn Zn As As Ba Ba Ba Ba As As Zn Zn As As Ba Ba Ba Ba As As Zn Zn As As Ba Ba Ba Ba As As Zn Zn As As Ba Ba Te Rh Rh Te Te Rh Rh Te Te Rh Rh Te Te Rh Rh Te Te Rh Rh Te Te Rh Rh Te Te Rh Rh Te Te Rh Rh Te Te Rh Rh Te Te Rh Rh Te Te Rh Rh Te Te Rh Rh Te Te Rh Rh Te Te Rh Rh Te Te Rh Rh Te Te Rh Rh Te Te Rh Rh Te Te Rh Rh Te Te Rh Rh Te Te Rh Rh Te Te Rh Rh Te Te Rh Rh Te Te Rh Rh Te Te Rh Rh Te", "substrate_atoms": 120, "positions_from_the_learned_potential_A": [[-13.09, 5.43, 7.24], [-9.81, 1.46, 7.24], [-9.82, 4.83, 7.69], [-6.54, 2.06, 7.69], [-11.45, 3.45, 9.13], [-8.18, 3.45, 9.13], [-9.81, 2.05, 10.52], [-13.09, 4.84, 10.52], [-6.54, 1.34, 10.98], [-9.82, 5.55, 10.98], [-9.81, 2.1, 13.92], [-13.09, 4.78, 13.92], [-6.54, 1.39, 14.35], [-9.81, 5.5, 14.35], [-8.18, 6.88, 15.79], [-11.45, 6.88, 15.79], [-13.09, 5.5, 17.24], [-9.81, 1.39, 17.24], [-9.81, 4.78, 17.66], [-6.54, 2.1, 17.66], [-13.09, 5.54, 20.64], [-9.81, 1.34, 20.64], [-9.81, 4.83, 21.06], [-6.54, 2.06, 21.06], [-11.45, 3.44, 22.51], [-8.18, 3.44, 22.51], [-9.81, 2.06, 23.95], [-13.09, 4.83, 23.95], [-6.54, 1.34, 24.38], [-9.81, 5.54, 24.38], [-9.67, 2.15, 27.3], [-12.98, 4.75, 27.33], [-6.32, 1.35, 27.68], [-9.64, 5.49, 27.66], [-8.0, 0.0, 29.04], [-11.26, 6.85, 29.12], [-12.89, 5.52, 30.55], [-9.62, 1.35, 30.47], [-9.52, 4.84, 31.03], [-6.45, 1.92, 31.09], [-6.54, 5.43, 7.24], [-3.27, 1.46, 7.24], [-3.28, 4.83, 7.69], [-0.0, 2.06, 7.69], [-4.9, 3.45, 9.13], [-1.64, 3.45, 9.13], [-3.27, 2.05, 10.52], [-6.54, 4.84, 10.52], [-0.0, 1.34, 10.98], [-3.27, 5.55, 10.98], [-3.27, 2.1, 13.92], [-6.54, 4.78, 13.92], [-0.0, 1.39, 14.35], [-3.27, 5.5, 14.35], [-1.64, 6.88, 15.79], [-4.91, 6.88, 15.79], [-6.54, 5.5, 17.24], [-3.27, 1.39, 17.24], [-3.27, 4.78, 17.66], [-0.0, 2.1, 17.66], [-6.54, 5.54, 20.64], [-3.27, 1.34, 20.64], [-3.27, 4.83, 21.06], [-0.0, 2.06, 21.06], [-4.91, 3.44, 22.51], [-1.64, 3.44, 22.51], [-3.27, 2.06, 23.95], [-6.54, 4.83, 23.95], [-0.0, 1.34, 24.38], [-3.27, 5.54, 24.38], [-3.06, 2.12, 27.35], [-6.35, 4.71, 27.29], [-19.47, 1.33, 27.79], [-3.06, 5.47, 27.75], [-1.46, 6.82, 29.23], [-4.71, 6.86, 29.12], [-6.37, 5.5, 30.46], [-3.1, 1.33, 30.58], [-3.29, 4.82, 31.22], [-19.55, 1.83, 31.44], [-0.0, 5.43, 7.24], [-16.36, 1.46, 7.24], [-16.36, 4.83, 7.69], [-13.09, 2.06, 7.69], [-17.99, 3.45, 9.13], [-14.72, 3.45, 9.13], [-16.36, 2.05, 10.52], [-0.0, 4.84, 10.52], [-13.09, 1.34, 10.98], [-16.36, 5.55, 10.98], [-16.36, 2.1, 13.92], [-19.63, 4.78, 13.92], [-13.09, 1.39, 14.35], [-16.36, 5.5, 14.35], [-14.72, 6.88, 15.79], [-17.99, 6.88, 15.79], [-19.63, 5.5, 17.24], [-16.36, 1.39, 17.24], [-16.36, 4.78, 17.66], [-13.09, 2.1, 17.66], [-19.63, 5.54, 20.64], [-16.36, 1.34, 20.64], [-16.36, 4.83, 21.06], [-13.09, 2.06, 21.06], [-17.99, 3.44, 22.51], [-14.72, 3.44, 22.51], [-16.36, 2.06, 23.95], [-19.63, 4.83, 23.95], [-13.09, 1.34, 24.38], [-16.36, 5.54, 24.38], [-16.22, 2.14, 27.39], [-19.44, 4.75, 27.37], [-12.92, 1.38, 27.74], [-16.2, 5.52, 27.8], [-14.54, 0.05, 29.2], [-17.82, 0.01, 29.25], [-19.44, 5.43, 30.62], [-16.18, 1.42, 30.6], [-16.07, 5.04, 31.37], [-12.76, 2.07, 31.13], [-17.67, 6.79, 46.52], [-0.47, 6.83, 45.27], [-18.51, 2.16, 45.27], [-19.31, 4.5, 44.29], [-19.31, 1.06, 43.03], [-2.13, 1.05, 41.93], [-0.5, 3.35, 41.93], [-17.67, 3.35, 40.74], [-17.68, 6.79, 39.59], [-0.5, 6.78, 38.41], [-18.51, 2.21, 38.42], [-19.32, 4.49, 37.28], [-19.32, 1.07, 36.07], [-18.48, 5.63, 35.04], [-16.87, 1.06, 35.05], [-17.66, 3.35, 33.87], [-1.32, 2.2, 46.52], [-3.75, 2.24, 45.27], [-2.16, 4.45, 45.27], [-2.95, 6.79, 44.29], [-2.95, 3.35, 43.03], [-5.41, 3.35, 41.93], [-3.77, 5.64, 41.93], [-1.32, 5.64, 40.74], [-1.32, 2.2, 39.59], [-3.76, 2.2, 38.41], [-2.15, 4.5, 38.39], [-2.94, 6.8, 37.27], [-2.94, 3.37, 36.03], [-2.13, 1.06, 35.0], [-0.5, 3.38, 35.0], [-1.22, 5.7, 33.77], [-7.86, 6.79, 46.52], [-10.29, 6.83, 45.27], [-8.7, 2.16, 45.27], [-9.49, 4.5, 44.29], [-9.49, 1.06, 43.03], [-11.95, 1.05, 41.93], [-10.31, 3.35, 41.93], [-7.86, 3.35, 40.74], [-7.86, 6.79, 39.59], [-10.33, 6.8, 38.4], [-8.66, 2.2, 38.39], [-9.5, 4.5, 37.29], [-9.52, 1.06, 36.04], [-8.71, 5.64, 35.06], [-7.02, 1.09, 35.05], [-7.88, 3.38, 33.87], [-4.59, 4.49, 46.52], [-7.02, 4.53, 45.27], [-5.43, 6.75, 45.27], [-6.22, 2.2, 44.29], [-6.22, 5.64, 43.03], [-8.68, 5.64, 41.93], [-7.04, 1.06, 41.93], [-4.59, 1.06, 40.74], [-4.59, 4.5, 39.59], [-7.04, 4.51, 38.4], [-5.4, 6.79, 38.4], [-6.2, 2.22, 37.28], [-6.21, 5.66, 36.03], [-5.39, 3.34, 34.99], [-3.72, 5.68, 35.0], [-4.56, 1.03, 33.79], [-11.13, 2.2, 46.52], [-13.56, 2.24, 45.27], [-11.97, 4.45, 45.27], [-12.77, 6.79, 44.29], [-12.77, 3.35, 43.03], [-15.22, 3.35, 41.93], [-13.58, 5.64, 41.93], [-11.13, 5.64, 40.74], [-11.13, 2.2, 39.59], [-13.59, 2.2, 38.4], [-11.95, 4.49, 38.41], [-12.78, 6.79, 37.29], [-12.79, 3.33, 36.05], [-12.01, 1.03, 35.04], [-10.33, 3.38, 35.04], [-11.18, 5.67, 33.84], [-14.4, 4.49, 46.52], [-16.83, 4.53, 45.27], [-15.24, 6.75, 45.27], [-16.04, 2.2, 44.29], [-16.04, 5.64, 43.03], [-18.49, 5.64, 41.93], [-16.86, 1.06, 41.93], [-14.4, 1.06, 40.74], [-14.4, 4.5, 39.59], [-16.86, 4.49, 38.41], [-15.23, 6.79, 38.43], [-16.05, 2.2, 37.29], [-16.05, 5.63, 36.08], [-15.23, 3.31, 35.02], [-13.6, 5.64, 35.05], [-14.48, 0.99, 33.83]], "relaxed_positions_A": [[-13.09, 5.43, 7.24], [-9.81, 1.46, 7.24], [-9.82, 4.83, 7.69], [-6.54, 2.06, 7.69], [-11.45, 3.45, 9.13], [-8.18, 3.45, 9.13], [-9.81, 2.05, 10.52], [-13.09, 4.84, 10.52], [-6.54, 1.34, 10.98], [-9.82, 5.55, 10.98], [-9.81, 2.1, 13.92], [-13.09, 4.78, 13.92], [-6.54, 1.39, 14.35], [-9.81, 5.5, 14.35], [-8.18, 6.88, 15.79], [-11.45, 6.88, 15.79], [-13.09, 5.5, 17.24], [-9.81, 1.39, 17.24], [-9.81, 4.78, 17.66], [-6.54, 2.1, 17.66], [-13.09, 5.54, 20.64], [-9.81, 1.34, 20.64], [-9.81, 4.83, 21.06], [-6.54, 2.06, 21.06], [-11.45, 3.44, 22.51], [-8.18, 3.44, 22.51], [-9.81, 2.06, 23.95], [-13.09, 4.83, 23.95], [-6.54, 1.34, 24.38], [-9.81, 5.54, 24.38], [-9.74, 2.13, 27.31], [-13.02, 4.8, 27.37], [-6.39, 1.35, 27.69], [-9.74, 5.48, 27.69], [-8.06, -0.02, 29.04], [-11.32, 6.89, 29.16], [-12.91, 5.56, 30.62], [-9.66, 1.38, 30.48], [-9.55, 4.85, 31.03], [-6.52, 1.91, 31.05], [-6.54, 5.43, 7.24], [-3.27, 1.46, 7.24], [-3.28, 4.83, 7.69], [-0.0, 2.06, 7.69], [-4.9, 3.45, 9.13], [-1.64, 3.45, 9.13], [-3.27, 2.05, 10.52], [-6.54, 4.84, 10.52], [-0.0, 1.34, 10.98], [-3.27, 5.55, 10.98], [-3.27, 2.1, 13.92], [-6.54, 4.78, 13.92], [0.0, 1.39, 14.35], [-3.27, 5.5, 14.35], [-1.64, 6.88, 15.79], [-4.91, 6.88, 15.79], [-6.54, 5.5, 17.24], [-3.27, 1.39, 17.24], [-3.27, 4.78, 17.66], [0.0, 2.1, 17.66], [-6.54, 5.54, 20.64], [-3.27, 1.34, 20.64], [-3.27, 4.83, 21.06], [0.0, 2.06, 21.06], [-4.91, 3.44, 22.51], [-1.64, 3.44, 22.51], [-3.27, 2.06, 23.95], [-6.54, 4.83, 23.95], [0.0, 1.34, 24.38], [-3.27, 5.54, 24.38], [-3.15, 2.06, 27.37], [-6.42, 4.7, 27.31], [-19.55, 1.34, 27.89], [-3.14, 5.42, 27.78], [-1.55, 6.77, 29.29], [-4.79, 6.81, 29.15], [-6.45, 5.45, 30.47], [-3.21, 1.31, 30.63], [-3.38, 4.75, 31.25], [-19.62, 1.81, 31.48], [-0.0, 5.43, 7.24], [-16.36, 1.46, 7.24], [-16.36, 4.83, 7.69], [-13.09, 2.06, 7.69], [-17.99, 3.45, 9.13], [-14.72, 3.45, 9.13], [-16.36, 2.05, 10.52], [-0.0, 4.84, 10.52], [-13.09, 1.34, 10.98], [-16.36, 5.55, 10.98], [-16.36, 2.1, 13.92], [-19.63, 4.78, 13.92], [-13.09, 1.39, 14.35], [-16.36, 5.5, 14.35], [-14.72, 6.88, 15.79], [-17.99, 6.88, 15.79], [-19.63, 5.5, 17.24], [-16.36, 1.39, 17.24], [-16.36, 4.78, 17.66], [-13.09, 2.1, 17.66], [-19.63, 5.54, 20.64], [-16.36, 1.34, 20.64], [-16.36, 4.83, 21.06], [-13.09, 2.06, 21.06], [-17.99, 3.44, 22.51], [-14.72, 3.44, 22.51], [-16.36, 2.06, 23.95], [-19.63, 4.83, 23.95], [-13.09, 1.34, 24.38], [-16.36, 5.54, 24.38], [-16.28, 2.15, 27.42], [-19.52, 4.73, 27.43], [-12.99, 1.43, 27.76], [-16.26, 5.54, 27.88], [-14.58, 0.1, 29.26], [-17.88, 0.02, 29.31], [-19.54, 5.39, 30.68], [-16.21, 1.49, 30.65], [-16.11, 5.09, 31.44], [-12.76, 2.14, 31.16], [-17.7, 6.8, 46.47], [-0.5, 6.83, 45.21], [-18.54, 2.17, 45.21], [-19.34, 4.5, 44.23], [-19.33, 1.06, 42.98], [-2.16, 1.06, 41.87], [-0.52, 3.36, 41.87], [-17.7, 3.36, 40.68], [-17.7, 6.8, 39.53], [-0.54, 6.8, 38.41], [-18.51, 2.2, 38.39], [-19.35, 4.5, 37.25], [-19.36, 1.07, 36.06], [-18.49, 5.64, 35.05], [-16.93, 1.06, 35.07], [-17.7, 3.34, 33.88], [-1.34, 2.21, 46.47], [-3.77, 2.25, 45.21], [-2.18, 4.46, 45.21], [-2.98, 6.8, 44.23], [-2.98, 3.36, 42.98], [-5.43, 3.35, 41.87], [-3.8, 5.65, 41.87], [-1.34, 5.65, 40.68], [-1.34, 2.21, 39.53], [-3.8, 2.22, 38.38], [-2.16, 4.49, 38.39], [-2.98, 6.8, 37.23], [-2.98, 3.38, 35.99], [-2.14, 1.07, 35.01], [-0.54, 3.39, 34.99], [-1.18, 5.73, 33.71], [-7.88, 6.8, 46.47], [-10.31, 6.83, 45.21], [-8.73, 2.17, 45.21], [-9.52, 4.5, 44.23], [-9.52, 1.06, 42.98], [-11.97, 1.06, 41.87], [-10.34, 3.36, 41.87], [-7.89, 3.36, 40.68], [-7.89, 6.8, 39.53], [-10.36, 6.82, 38.37], [-8.68, 2.2, 38.36], [-9.52, 4.51, 37.24], [-9.54, 1.06, 35.99], [-8.73, 5.65, 35.03], [-7.06, 1.09, 35.02], [-7.9, 3.39, 33.84], [-4.61, 4.5, 46.47], [-7.04, 4.54, 45.21], [-5.45, 6.76, 45.21], [-6.25, 2.21, 44.23], [-6.25, 5.65, 42.98], [-8.7, 5.65, 41.87], [-7.07, 1.06, 41.87], [-4.61, 1.06, 40.68], [-4.61, 4.5, 39.53], [-7.09, 4.52, 38.36], [-5.42, 6.78, 38.36], [-6.24, 2.22, 37.23], [-6.22, 5.67, 35.97], [-5.42, 3.36, 34.98], [-3.75, 5.68, 34.98], [-4.52, 1.08, 33.73], [-11.16, 2.21, 46.47], [-13.59, 2.25, 45.21], [-12.0, 4.46, 45.21], [-12.79, 6.8, 44.23], [-12.79, 3.36, 42.98], [-15.25, 3.35, 41.87], [-13.61, 5.65, 41.87], [-11.16, 5.65, 40.68], [-11.16, 2.21, 39.53], [-13.62, 2.22, 38.39], [-11.96, 4.49, 38.39], [-12.79, 6.8, 37.25], [-12.81, 3.34, 36.02], [-12.03, 1.04, 35.01], [-10.37, 3.38, 35.02], [-11.27, 5.65, 33.81], [-14.43, 4.5, 46.47], [-16.86, 4.54, 45.21], [-15.27, 6.76, 45.21], [-16.06, 2.21, 44.23], [-16.06, 5.65, 42.98], [-18.52, 5.65, 41.87], [-16.88, 1.06, 41.87], [-14.43, 1.06, 40.68], [-14.43, 4.5, 39.53], [-16.9, 4.51, 38.4], [-15.23, 6.79, 38.4], [-16.06, 2.21, 37.26], [-16.07, 5.63, 36.07], [-15.25, 3.32, 35.01], [-13.66, 5.65, 35.05], [-14.58, 0.97, 33.78]], "largest_force_eV_per_A": 0.052}, "run_times": ["structure search with the learned potential PET-MAD and D3 (216 atoms): 207 s on 16 vCPUs (Intel Xeon).", "r²SCAN+rVV10 potentials and edges of a bulk crystal in our DFT code (10 atoms): 11 s on 16 vCPUs (AMD EPYC).", "HSE06 band edges of a bulk crystal in our DFT code (10 atoms): 13 s on 16 vCPUs (AMD EPYC).", "r²SCAN+rVV10 relaxation of a slab in our DFT code, 3 runs (96 to 216 atoms): 169 to 2,570 s each on 16 vCPUs (AMD EPYC, Intel Xeon).", "r²SCAN+rVV10 single point of a slab in our DFT code (216 atoms): 1,164 s on 60 vCPUs (AMD EPYC).", "r²SCAN+rVV10 single point of a slab in our DFT code, 2 runs (96 to 120 atoms): 277 to 282 s each on 16 vCPUs (AMD EPYC, Intel Xeon)."]}